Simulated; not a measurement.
{"property": "segregation of a dopant, solute or vacancy to a planar fault", "host": "ZnS", "host_structure": "zinc-blende", "fault": "intrinsic stacking fault on (1 1 1)", "guest": "Be on a site of Zn, neutral", "series": ["Guests on sites of Zn at the intrinsic stacking fault on (1 1 1) in zinc-blende ZnS"], "definition": "A segregation energy is that of the cell with the guest at a site, less that with it at the reference, 12.1 Å from the fault's middle. A negative one means that the fault binds the guest. The record is for this charge alone, which needn't be the stable one.", "method": "r²SCAN, with plane waves and PAW, in a fixed periodic cell of 192 sites, in which the faults lie 25 Å apart and the guest 13.2 Å from its images. The learned potential PET-MAD, which knows no charge, relaxed 24 starts, with the guest or its neighbours pushed off each site. r²SCAN relaxed every atom, from each ideal site, shaken and without symmetry. The plane waves faded out smoothly about a cutoff of 360 eV, with Gaussian smearing of 0.01 eV, and energies are taken to zero width. The k-mesh was 2×2×1, shifted off Γ. The DFT code's search for lower electronic states ran on each final structure, and included magnetic ones. HSE06 and PBEsol repeated the main sites as single points on r²SCAN's structures, at 300 and 300 eV. The structures were scaled by 0.994 for PBEsol, which brings the pure host to that functional's own volume. There is no spin–orbit coupling, and no vibration or temperature. Neighbours are listed out to 2.85 Å, or to 1.22 times the nearest one's distance if that is more.", "known_errors": "No segregation energy has been checked against a measurement. Wider or longer cells moved ten guests' energies by 0.003 eV (3%) on average, and at most by 0.019. A search with about three times the starts, and harder shakes, changed one of 32 cases drawn at random by over 0.01 eV: an interstitial H, by 0.08. None of those guests had a lone pair.", "segregation_energy_on_the_site_nearest_the_fault's_middle_eV": {"r2SCAN": 0.018, "HSE06": 0.017, "PBEsol": 0.016}, "agreement": "The methods agree on the sign. They span 0.002, or 12% of their mean size.", "lowest_site_near_the_fault": {"height_ang": 3.51, "segregation_energy_eV": {"r2SCAN": 0.0, "HSE06": -0.002, "PBEsol": -0.001}}, "sites": [{"height_ang": 0.39, "segregation_energy_eV": {"r2SCAN": 0.018, "HSE06": 0.017, "PBEsol": 0.016}, "r2SCAN": {"without_the_guest": {"stacking": "hexagonal", "neighbours_ang": "4 S at 2.337", "bader_charge_e": 0.98}, "neighbours_ang": "3 S at 2.163, 1 S at 2.168", "move_off_the_site_ang": 0.0, "bader_charge_e": 1.68, "gap_on_a_mesh_that_misses_the_band_edges_eV": 3.34}}, {"height_ang": -2.73, "segregation_energy_eV": {"r2SCAN": 0.019, "HSE06": 0.02, "PBEsol": 0.019}, "r2SCAN": {"without_the_guest": {"stacking": "hexagonal", "neighbours_ang": "4 S at 2.337", "bader_charge_e": 0.97}, "neighbours_ang": "3 S at 2.163, 1 S at 2.169", "move_off_the_site_ang": 0.0, "bader_charge_e": 1.68, "gap_on_a_mesh_that_misses_the_band_edges_eV": 3.33}}, {"height_ang": 3.51, "segregation_energy_eV": {"r2SCAN": 0.0, "HSE06": -0.002, "PBEsol": -0.001}, "r2SCAN": {"without_the_guest": {"stacking": "cubic", "neighbours_ang": "4 S at 2.334", "bader_charge_e": 0.97}, "neighbours_ang": "4 S at 2.160", "move_off_the_site_ang": 0.0, "bader_charge_e": 1.68, "gap_on_a_mesh_that_misses_the_band_edges_eV": 3.34}}, {"height_ang": -5.85, "segregation_energy_eV": {"r2SCAN": 0.002}, "r2SCAN": {"without_the_guest": {"stacking": "cubic", "neighbours_ang": "4 S at 2.334", "bader_charge_e": 0.97}, "neighbours_ang": "4 S at 2.161", "move_off_the_site_ang": 0.0, "bader_charge_e": 1.68, "gap_on_a_mesh_that_misses_the_band_edges_eV": 3.34}}, {"height_ang": 9.73, "segregation_energy_eV": {"r2SCAN": 0.0}, "r2SCAN": {"without_the_guest": {"stacking": "cubic", "neighbours_ang": "4 S at 2.334", "bader_charge_e": 0.97}, "neighbours_ang": "4 S at 2.161", "move_off_the_site_ang": 0.0, "bader_charge_e": 1.68, "gap_on_a_mesh_that_misses_the_band_edges_eV": 3.34}}, {"height_ang": -12.07, "role": "the reference", "stands_at_eV": 0.0, "r2SCAN": {"without_the_guest": {"stacking": "cubic", "neighbours_ang": "4 S at 2.334", "bader_charge_e": 0.97}, "neighbours_ang": "4 S at 2.161", "move_off_the_site_ang": 0.0, "bader_charge_e": 1.68, "gap_on_a_mesh_that_misses_the_band_edges_eV": 3.34}}], "change_in_the_fault's_energy_for_each_percent_of_those_sites_mJ_per_m2": {"about": "It's an estimate for dilute guests spread at random, with no segregation. One part sums the energies on the 4 atomic planes of Zn nearest the fault, and is uncertain by about 0.3, from the reference alone. The other is from the fault's own stress, as each per cent changes the lattice by −0.097%, taken as alike along all axes.", "r2SCAN": 0.3, "its_parts": {"from_the_sites": 0.5, "from_the_lattice": -0.2}}, "relaxation_volume_at_the_reference_from_the_cell's_pressure_r2SCAN_ang3": -11.5, "clean_fault_r2SCAN": {"energy_mJ_per_m2": 12.4, "expansion_along_the_normal_ang": 0.019, "volume_for_each_site_ang3": 19.59}, "perfect_crystal_r2SCAN": {"space_group": "F-43m (216)", "unstrained_cell_to_which_the_indices_refer": {"a_ang": 5.39, "b_ang": 5.39, "c_ang": 5.39, "alpha": 90.0, "beta": 90.0, "gamma": 90.0}, "bulk_modulus_at_fixed_shape_and_sites_GPa": 79, "unstrained_gap_eV": 2.71}, "structures_r2SCAN": {"about": "The atoms are those nearest the guest, in Å from it, with z along the fault's normal.", "cell_ang": [[11.435, -6.602, 0.0], [0.0, 13.203, 0.0], [0.0, 0.0, 24.915]], "at_a_height_of_0.39_ang": ["Be 0.000 0.000 0.000", "S -1.765 -1.019 -0.723", "S 0.000 2.038 -0.723", "S 1.765 -1.019 -0.723", "S 0.000 0.000 2.168", "Zn -3.760 0.005 0.004", "Zn -1.879 -1.085 -3.073", "Zn 0.000 2.169 -3.073", "Zn 1.886 3.255 0.004", "Zn 1.879 -1.085 -3.073", "Zn 3.761 0.005 0.004", "Zn -1.875 -3.260 0.004", "Zn 1.876 -3.260 0.004", "Zn -1.885 3.254 0.004", "Zn -1.878 -1.084 3.076", "Zn 0.000 2.169 3.076", "Zn 1.878 -1.084 3.076", "S 0.000 0.000 -3.917"], "at_the_reference": ["Be 0.000 0.000 0.000", "S 0.000 0.000 2.158", "S 1.766 1.019 -0.719", "S 0.000 -2.039 -0.719", "S -1.765 1.019 -0.719", "Zn -1.878 -1.085 3.063", "Zn 0.001 2.170 3.063", "Zn 1.880 -1.085 3.063", "Zn 1.878 1.084 -3.066", "Zn 0.001 -2.168 -3.065", "Zn -1.877 1.084 -3.066", "Zn 3.761 -0.002 -0.002", "Zn -1.882 -3.257 -0.002", "Zn 1.883 -3.256 -0.002", "Zn -3.761 -0.002 -0.002", "Zn -1.878 3.258 -0.002", "Zn 1.879 3.259 -0.002"]}, "run_times": ["r²SCAN relaxation of the perfect crystal, in the DFT code (2 atoms): 7 s on 8 vCPUs (AMD EPYC).", "r²SCAN relaxation of a fault, with single points of it and of the perfect crystal, in the DFT code (16 atoms): 29 s on 16 vCPUs (AMD EPYC).", "a search of a guest's sites and forms on the learned potential PET-MAD (192 atoms): 73 s on 16 vCPUs (Intel Xeon).", "r²SCAN runs of the wide cell without a guest, in the DFT code, 2 runs (192 atoms): 26 to 81 s each on 16 vCPUs (AMD EPYC, AMD EPYC 9755).", "r²SCAN relaxation and single point of a guest at one site, in the DFT code, 6 runs (192 atoms): 385 to 442 s each on 16 vCPUs (AMD EPYC 9755).", "HSE06 single points on r²SCAN's structures, in the DFT code (192 atoms): 58 s on one H100.", "PBEsol search for the perfect crystal's volume, in the DFT code (2 atoms): 4 s on 8 vCPUs (AMD EPYC).", "PBEsol single points on r²SCAN's structures, in the DFT code, 4 runs (192 atoms): 147 to 196 s each on 16 vCPUs (AMD EPYC 9755, Intel Xeon 6975P-C)."]}